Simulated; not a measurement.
{"material": "amorphous Ge₃₄Sb₁₆Te₄₂Se₈", "family": "chalcogenide glasses", "design": {"Ge": 34, "As": 0, "Sb": 16, "Si": 0, "Ga": 0, "chalcogens": {"Te": 84, "Se": 16}}, "nominal_atomic_percent": {"Ge": 34, "Sb": 16, "Te": 42.0, "Se": 8.0}, "method": "One small cell of this glass, which a learned potential quenched from the melt. r²SCAN-D3 in the DFT code relaxed the atoms without spin, in a cell whose volume the potential had set, and HSE06 was run on the result. A gap lies between a cell's highest filled and lowest empty levels at Γ. The gap without tail states leaves about four orbitals per hundred atoms out of each band. The formation energy is from the elements' crystals, with no correction. The quench is many orders of magnitude faster than any real melt's, and the glass has no hydrogen or pores, so a deposited film may be denser or lighter. This composition may crystallise or unmix when it is really melted. In tests r²SCAN-D3 lowered the potential's resting cells by 20 to 75 meV/atom, so the potential's structures are approximate.", "check_against_measurements": "None of these values has been checked against measurements.", "atoms_in_the_cell": {"Ge": 27, "Sb": 12, "Se": 6, "Te": 33}, "shows_crystalline_order": false, "formation_energy_ev_per_atom": 0.011, "r2scan_gap_ev": 0.55, "r2scan_gap_without_tail_states_ev": 1.013, "hse06_gap_ev": 0.753, "hse06_gap_without_tail_states_ev": 1.277, "relaxation": {"converged": true, "steps": 32, "energy_change_ev": -3.242, "largest_force_left_ev_per_angstrom": 0.05}, "structure_from_the_learned_potential": {"cubic_cell_side_angstrom": 13.486, "positions_angstrom": {"Ge": [[8.652, 12.541, 4.159], [11.674, 10.015, 2.776], [11.644, 1.773, 6.98], [4.399, 10.664, 10.14], [6.016, 7.884, 5.025], [11.1, 5.372, 8.676], [3.93, 12.557, 6.604], [7.637, 2.744, 9.531], [4.572, 4.339, 0.18], [4.358, 2.442, 12.081], [11.114, 3.696, 10.997], [8.101, 12.178, 10.83], [1.218, 12.103, 12.485], [6.122, 5.593, 6.123], [9.676, 7.655, 10.859], [13.087, 8.169, 7.557], [7.604, 3.647, 5.182], [1.858, 2.204, 5.274], [11.65, 1.428, 2.803], [6.976, 10.25, 0.307], [11.253, 12.748, 7.058], [2.167, 0.872, 9.63], [13.277, 8.892, 10.17], [10.139, 8.344, 3.951], [1.279, 12.304, 3.802], [3.746, 11.694, 12.393], [5.291, 0.128, 12.183]], "Sb": [[12.367, 6.508, 0.461], [8.979, 7.23, 8.019], [3.203, 7.789, 13.045], [1.601, 5.007, 10.549], [4.748, 0.562, 3.02], [8.621, 3.362, 0.454], [7.674, 9.88, 8.138], [11.156, 10.626, 0.141], [0.708, 9.076, 3.197], [11.93, 13.045, 9.903], [7.808, 5.82, 1.808], [2.935, 5.334, 3.615]], "Se": [[1.015, 11.939, 9.993], [13.001, 5.779, 7.238], [7.376, 12.766, 13.211], [4.531, 10.498, 0.798], [12.065, 6.709, 10.83], [6.735, 5.87, 8.428]], "Te": [[1.986, 5.183, 0.062], [1.222, 13.251, 6.387], [11.449, 3.669, 0.411], [12.244, 13.252, 13.238], [4.943, 1.45, 5.694], [10.768, 10.283, 10.309], [5.374, 3.913, 2.694], [8.584, 12.905, 6.847], [1.976, 1.264, 2.659], [8.925, 1.697, 3.221], [4.048, 3.699, 9.778], [3.54, 5.208, 6.376], [5.738, 6.448, 12.646], [8.552, 4.788, 11.268], [10.891, 9.197, 6.442], [9.414, 3.265, 7.37], [12.586, 3.033, 4.863], [13.265, 2.277, 9.079], [9.422, 5.466, 4.1], [6.743, 9.467, 10.935], [11.471, 12.313, 4.102], [5.756, 13.163, 9.604], [1.859, 1.562, 12.298], [13.073, 6.492, 3.316], [4.123, 7.817, 3.128], [0.259, 9.454, 13.171], [2.651, 7.672, 10.206], [7.737, 9.471, 3.698], [3.959, 11.464, 4.068], [1.451, 9.193, 5.994], [9.715, 7.703, 0.392], [5.147, 9.329, 7.088], [9.544, 1.303, 10.852]]}}, "structure_relaxed_by_dft": {"cubic_cell_side_angstrom": 13.486, "positions_angstrom": {"Ge": [[8.243, 12.907, 4.387], [11.293, 10.376, 2.936], [11.612, 1.957, 6.976], [4.212, 10.448, 10.4], [5.794, 7.766, 5.249], [12.025, 5.073, 8.73], [4.262, 12.189, 6.243], [7.672, 3.606, 9.084], [4.446, 4.278, 0.179], [4.204, 2.222, 12.233], [11.355, 3.523, 10.995], [7.845, 11.8, 9.662], [1.25, 11.849, 13.062], [6.21, 5.461, 6.225], [9.65, 7.561, 10.582], [13.123, 8.675, 7.7], [7.843, 3.674, 5.237], [1.785, 2.217, 5.036], [11.818, 1.175, 2.603], [7.683, 10.879, 13.214], [11.22, 12.733, 7.251], [2.069, 0.349, 9.718], [13.452, 8.911, 10.316], [10.196, 8.652, 4.47], [1.16, 12.038, 4.235], [3.922, 11.19, 12.96], [5.081, 13.311, 12.158]], "Sb": [[12.156, 6.466, 0.552], [9.04, 7.284, 7.825], [3.029, 7.821, 12.923], [1.461, 4.209, 10.836], [4.468, 0.044, 2.459], [8.665, 3.208, 0.656], [7.485, 9.725, 7.624], [10.655, 10.773, 0.22], [0.381, 9.333, 2.938], [11.901, 13.149, 10.125], [7.706, 5.773, 1.796], [3.024, 5.041, 3.785]], "Se": [[1.392, 11.557, 10.566], [12.73, 6.454, 6.88], [7.429, 13.228, 12.575], [5.668, 10.357, 0.927], [12.066, 6.816, 10.651], [6.73, 5.99, 8.555]], "Te": [[1.989, 5.24, 0.36], [1.629, 13.403, 6.538], [11.472, 3.61, 0.59], [11.907, 13.204, 13.369], [5.698, 0.737, 4.916], [10.425, 10.774, 10.399], [5.234, 3.522, 2.586], [8.667, 0.093, 6.955], [1.762, 0.96, 2.578], [9.222, 1.842, 3.15], [4.053, 3.494, 9.903], [3.663, 4.918, 6.516], [5.628, 6.26, 12.555], [8.97, 4.856, 11.151], [10.795, 9.817, 6.935], [9.712, 4.0, 7.283], [12.623, 2.965, 4.648], [0.402, 2.984, 8.28], [9.204, 5.677, 4.143], [6.819, 9.554, 10.933], [11.677, 12.57, 4.34], [4.864, 13.058, 9.478], [1.619, 1.627, 12.325], [12.974, 6.631, 3.283], [4.097, 7.594, 3.243], [0.23, 9.254, 13.397], [2.406, 7.515, 10.188], [7.623, 9.755, 4.644], [3.863, 11.076, 3.767], [1.279, 9.444, 5.889], [9.575, 7.606, 0.591], [4.681, 9.133, 7.231], [9.751, 1.466, 10.487]]}}, "run_times": ["a learned potential's quench at 0.5 K/ps in LAMMPS, 4 melts to a run, 4 runs (400 atoms): 5,956 to 7,638 s each on 4 vCPUs (AMD EPYC).", "a learned potential's quench of 6 small cells in LAMMPS (78 atoms): 205 s on 4 vCPUs (AMD EPYC).", "r²SCAN-D3 relaxation, 6 runs (76 to 84 atoms): 133 to 515 s each on 16 vCPUs (AMD EPYC, Intel Xeon).", "r²SCAN-D3 single point, 6 runs (76 to 84 atoms): 9 to 28 s each on 16 vCPUs (AMD EPYC, Intel Xeon).", "HSE06 single point, 6 runs (76 to 84 atoms): 25 to 77 s each on 16 vCPUs (AMD EPYC, Intel Xeon)."]}